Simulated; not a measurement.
{"formula": "Fr2KPdF6", "space_group": "I4/mmm", "property": "altermagnetism and spin splitting", "method": {"name": "r²SCAN", "program": "dft", "known_error": "Its classing of a given order agreed with a second analysis for all 137 antiferromagnets in our tests, so it is as sure as the calculated order and structure."}, "notes": ["In the calculated order, spins are opposed in half of the Pd–Pd pairs at 6.43 Å and in half at 6.58 Å. The real crystal's pattern can be another.", "The values leave out spin–orbit coupling.", "The remaining notes are on the crystal's structure and ground state.", "Rough estimates, from structures that learned potentials relaxed, put some other structures of this formula higher, and DFT didn't calculate them.", "Nearly all the compounds of Fr from which the hull is built are copies of like elements' compounds, so a missing competing phase is likelier than usual.", "r²SCAN can choose the wrong magnetic order, or give one to a crystal that really has none."], "caution": "The crystal's structure or ground state is in some doubt; see the notes after the results.", "values": {"is_altermagnet": false, "largest_spin_moment_within_a_sphere_μB": 0.61}, "structure": {"cell": {"a": 6.434, "c": 9.513}, "sites": [["Fr", "4d", 0, 0.5, 0.25], ["K", "2a", 0, 0, 0], ["Pd", "2b", 0, 0, 0.5], ["F", "4e", 0, 0, 0.2693], ["F", "8h", 0.2835, 0.2835, 0]], "relaxed_in": "r²SCAN", "starting_structure": "a guess, made by putting other elements into another crystal's structure, with its cell estimated from like compounds, by learned potentials and a fit to DFT's volumes"}, "ground_state": {"method": "r²SCAN", "program": "dft", "energy_above_hull_meV_per_atom": 0, "magnetic_order": "antiferromagnetic"}, "notes_on_the_results": {"notes": ["It isn't an altermagnet, since a translation takes one spin's atoms to the other's, which makes the two spins' bands the same at every k-point. None of the orders that were searched is one.", "The remaining notes are on the crystal's structure and ground state.", "Without a U, the gap in r²SCAN of a compound with moments on an open d shell can be several times too narrow."]}}